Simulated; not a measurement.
{"formula": "PdAl4Si", "space_group": "I4_1/amd", "property": "Bader charges", "method": {"name": "r²SCAN, with Bader's analysis of the density", "program": "our DFT code", "known_error": "In our tests on over 100 crystals, our DFT code's and VASP's mean charges of an element differed by 0.01 e in the median, and by about 0.3 e at most, in perchlorates, where our DFT code's match a calculation with all the electrons."}, "notes": ["A Bader charge is not an oxidation state: in a salt it's usually smaller, and in an alloy it also counts how the atoms share the space.", "Our own script averages the atoms' charges, and gives any maximum of the density on a bond between two like atoms of a non-metal or metalloid to those atoms.", "Electrons between the atoms, as in an electride, count as an atom's unless the density has a maximum there."], "caution": "The crystal's structure or ground state is in some doubt; see the notes after the results.", "structure": {"origin_choice": 2, "cell": {"a": 5.936, "c": 11.829}, "sites": [["Pd", "4a", 0, 0.75, 0.125], ["Al", "16f", 0.2397, 0, 0], ["Si", "4b", 0, 0.25, 0.375]], "relaxed_in": "r²SCAN", "starting_structure": "a guess, made by putting other elements into another crystal's structure, and relaxing or resizing it with learned potentials"}, "values": {"mean_charges_e": {"Pd": -3.88, "Al": 1.69, "Si": -2.89}, "mean_basin_volumes_Å3": {"Pd": 36.2, "Al": 8.8, "Si": 32.7}}, "ground_state": {"method": "r²SCAN", "program": "our DFT code", "energy_above_hull_meV_per_atom": 4, "magnetic_order": "none"}, "notes_on_the_results": {"notes": ["The remaining notes are on the crystal's structure and ground state.", "Learned potentials relaxed some other structures of this formula and put them higher, and DFT didn't calculate them, so one may still be lower."]}, "run_times": {"this_property": ["Our DFT code, r²SCAN single point with Bader charges (12 atoms, 432 k-points): 33 s on 4 vCPUs (AMD EPYC)."]}}